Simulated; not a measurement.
{"formula": "ZrV(PO4)3", "space_group": "R3c", "property": "orbital make-up of the electronic states", "method": {"name": "r²SCAN, with Löwdin's projections of the states", "program": "our DFT code", "known_error": "In our tests on 61 crystals, our DFT code and VASP agreed within 0.05 eV on a centre and 1 point on a share nine times in ten, but another choice of orbitals often changes a share by 10 to 60% of itself, and typically moves a centre by 0.1 eV, or by 0.3 for an early metal's d and 0.7 for a metal's p."}, "notes": ["Our DFT code projects the states on free atoms' orbitals, made orthogonal by Löwdin's method, and our own script averages over energy, so counts and shares are approximate.", "A shell's centre is the mean energy of the middle 80% of its filled states, over all its element's atoms, and its marks are the means around their 10% and 90% points. Its count includes its share of the bonds, so a formally empty shell has one too.", "What a shell has below the lowest energy that is counted, as in the 2s bands of N, O and F, is left out, so its count can be short.", "Energies are from the valence-band top, and states are counted down to −12 eV. A shell may have gaps between its marks, so its centre is a mean and needn't be a level. Weight in a distant band can pull a mark far out, and the centre too.", "The shares of the highest filled and the lowest empty state are means over any states that are degenerate with them. Those within 0.3 eV can differ, since a flatter band nearby can outweigh that state.", "The rest of the states lies in shells that aren't named, such as most elements' outer s, or in no orbital, as between the atoms. Most metals' empty p shells aren't projected on, so their neighbours' counts and shares take in part of that weight.", "The remaining notes are on the crystal's structure and ground state.", "The gap in r²SCAN is typically 20 to 30% too narrow, by our tests."], "values": {"filled_shells": {"Zr 4d": {"electrons_per_atom": 1.7, "centre_eV": -4.02, "lower_mark_eV": -7.4, "upper_mark_eV": -1.4}, "V 3d": {"electrons_per_atom": 2.9, "centre_eV": -4.25, "lower_mark_eV": -7.7, "upper_mark_eV": -1.4}, "P 3p": {"electrons_per_atom": 1.0, "centre_eV": -5.15, "lower_mark_eV": -6.5, "upper_mark_eV": -2.2}, "O 2p": {"electrons_per_atom": 4.9, "centre_eV": -2.9, "lower_mark_eV": -6.6, "upper_mark_eV": -0.5}}, "shares_within_0.3_eV_of_the_valence_band_top_percent": {"O 2p": 98, "V 3d": 1, "the rest": 1}, "shares_within_0.3_eV_of_the_conduction_band_bottom_percent": {"V 3d": 69, "O 2p": 26, "P 3p": 1, "the rest": 3}, "shares_of_the_highest_filled_state_percent": {"O 2p": 99, "the rest": 1}, "shares_of_the_lowest_empty_state_percent": {"V 3d": 71, "O 2p": 23, "P 3p": 2, "the rest": 3}}, "structure": {"cell": {"a": 8.657, "c": 21.88}, "sites": [["Zr", "6a", 0, 0, -0.0036], ["V", "6a", 0, 0, 0.2205], ["P", "18b", 0.0695, 0.3764, 0.2784], ["O", "18b", 0.0079, 0.1894, 0.5547], ["O", "18b", 0.0621, 0.194, 0.2679], ["O", "18b", 0.1245, 0.4539, 0.6204], ["O", "18b", 0.1888, 0.4645, 0.3345]], "relaxed_in": "r²SCAN", "starting_structure": "a guess, made by putting other elements into a known structure and scaling its cell"}, "ground_state": {"method": "r²SCAN", "program": "our DFT code", "energy_above_hull_meV_per_atom": 52, "magnetic_order": "none"}, "run_times": {"this_property": ["Our DFT code, r²SCAN single point with density of states (34 atoms, 4×4×4 k-mesh, 8×8×8 k-mesh for the density of states): 81 s on 16 vCPUs (AMD EPYC)."]}}